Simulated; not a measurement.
{"material": "amorphous Si₆₆Al₃₄ oxynitride with 32% N", "family": "silicate, aluminate and oxynitride glasses", "design": {"Al": 34, "Mg": 0, "Sr": 0, "La": 0, "Y": 0, "Sc": 0, "Ta": 0, "Ti": 0, "nitrogen": 32}, "nominal_atomic_percent": {"Si": 25.61, "Al": 13.19, "O": 41.62, "N": 19.59}, "method": "One small cell of this glass, which a learned potential quenched from the melt. r²SCAN in the DFT code relaxed the atoms without spin, in a cell whose volume the potential had set, and HSE06 was run on the result. A gap lies between a cell's highest filled and lowest empty levels at Γ, so tail and defect states count. The formation energy is from the elements' crystals and O₂ and N₂ molecules, with no correction. The quench is many orders of magnitude faster than any real melt's, and the glass has no hydrogen or pores, so a deposited film may be denser or lighter. This composition may crystallise, unmix or lose nitrogen when it is really melted.", "check_against_measurements": "None of these values has been checked against measurements.", "atoms_in_the_cell": {"Al": 10, "N": 16, "O": 33, "Si": 21}, "shows_crystalline_order": false, "formation_energy_ev_per_atom": -2.272, "r2scan_gap_ev": 3.689, "hse06_gap_ev": 4.614, "relaxation": {"converged": true, "steps": 6, "energy_change_ev": -0.134, "largest_force_left_ev_per_angstrom": 0.036}, "structure_from_the_learned_potential": {"cubic_cell_side_angstrom": 9.984, "positions_angstrom": {"Al": [[4.34, 6.281, 7.708], [3.475, 8.38, 9.897], [2.378, 4.123, 7.592], [5.213, 8.712, 6.602], [5.977, 1.963, 1.27], [6.03, 9.301, 9.244], [8.462, 6.484, 7.014], [0.229, 6.111, 2.663], [7.661, 9.488, 6.075], [8.283, 8.624, 1.673]], "N": [[3.586, 8.258, 1.703], [5.987, 9.916, 5.349], [9.868, 1.597, 3.352], [0.611, 5.213, 4.206], [4.72, 1.95, 4.604], [5.133, 0.57, 2.313], [3.804, 0.12, 6.738], [0.983, 2.397, 0.832], [7.813, 2.395, 1.407], [3.279, 6.276, 3.982], [4.955, 7.619, 8.88], [5.175, 3.431, 2.222], [9.389, 0.04, 1.12], [1.087, 3.787, 8.79], [3.285, 9.047, 4.085], [3.487, 2.571, 7.913]], "O": [[6.692, 9.149, 7.581], [4.862, 7.002, 6.131], [5.092, 4.58, 4.769], [0.006, 7.039, 7.594], [4.986, 4.707, 7.795], [7.32, 6.339, 8.35], [2.014, 8.189, 9.013], [7.06, 8.056, 0.393], [1.576, 0.935, 8.487], [2.208, 0.561, 2.134], [6.107, 6.792, 3.856], [9.084, 1.701, 8.938], [5.908, 2.108, 7.216], [7.233, 1.63, 3.833], [5.393, 3.077, 9.77], [0.694, 5.197, 1.253], [8.584, 6.959, 2.704], [5.695, 5.596, 0.525], [7.433, 8.989, 3.2], [4.122, 0.095, 9.339], [9.027, 0.44, 5.809], [9.926, 2.908, 5.651], [8.516, 5.099, 6.031], [8.411, 3.914, 3.672], [2.011, 8.212, 6.368], [3.16, 4.446, 0.518], [1.545, 0.76, 5.396], [2.494, 4.423, 5.934], [7.953, 7.734, 5.524], [6.796, 0.71, 9.956], [2.872, 3.678, 3.539], [2.592, 6.04, 7.838], [1.186, 7.55, 2.8]], "Si": [[7.538, 7.526, 3.899], [9.376, 4.293, 4.956], [1.501, 4.045, 0.486], [1.549, 7.377, 7.719], [5.034, 3.152, 8.143], [3.177, 0.94, 8.222], [2.241, 4.901, 4.438], [2.754, 7.654, 3.096], [3.619, 9.796, 2.508], [0.675, 1.08, 1.907], [8.357, 2.435, 2.988], [6.362, 6.751, 9.563], [4.845, 6.162, 4.642], [0.654, 2.169, 9.117], [5.039, 1.278, 6.086], [2.558, 9.513, 5.545], [4.758, 4.285, 0.862], [5.856, 0.81, 3.832], [4.476, 3.408, 3.758], [0.085, 1.395, 5.057], [8.356, 1.218, 0.332]]}}, "structure_relaxed_by_dft": {"cubic_cell_side_angstrom": 9.984, "positions_angstrom": {"Al": [[4.343, 6.274, 7.694], [3.453, 8.355, 9.9], [2.348, 4.099, 7.577], [5.209, 8.724, 6.563], [5.999, 1.97, 1.268], [6.016, 9.286, 9.243], [8.465, 6.448, 7.028], [0.23, 6.109, 2.688], [7.672, 9.518, 6.091], [8.291, 8.637, 1.69]], "N": [[3.566, 8.263, 1.706], [5.995, 9.933, 5.347], [9.852, 1.583, 3.357], [0.615, 5.223, 4.236], [4.702, 1.96, 4.602], [5.144, 0.577, 2.319], [3.811, 0.111, 6.744], [0.953, 2.386, 0.841], [7.83, 2.38, 1.404], [3.278, 6.271, 3.971], [4.939, 7.593, 8.895], [5.169, 3.416, 2.217], [9.395, 0.026, 1.116], [1.073, 3.785, 8.797], [3.268, 9.054, 4.08], [3.496, 2.57, 7.902]], "O": [[6.669, 9.144, 7.58], [4.874, 7.003, 6.122], [5.114, 4.585, 4.743], [0.014, 7.014, 7.578], [5.017, 4.709, 7.805], [7.326, 6.344, 8.371], [2.016, 8.202, 8.979], [7.032, 8.047, 0.408], [1.584, 0.931, 8.502], [2.209, 0.568, 2.159], [6.096, 6.84, 3.848], [9.087, 1.689, 8.925], [5.925, 2.096, 7.22], [7.218, 1.682, 3.861], [5.404, 3.064, 9.762], [0.711, 5.183, 1.294], [8.584, 6.979, 2.73], [5.693, 5.578, 0.532], [7.435, 9.023, 3.207], [4.13, 0.086, 9.351], [9.06, 0.43, 5.823], [9.931, 2.909, 5.662], [8.482, 5.083, 6.017], [8.433, 3.912, 3.662], [1.973, 8.228, 6.324], [3.16, 4.445, 0.518], [1.58, 0.809, 5.387], [2.526, 4.362, 5.918], [7.942, 7.753, 5.538], [6.814, 0.682, 9.95], [2.865, 3.7, 3.507], [2.595, 6.046, 7.79], [1.178, 7.561, 2.811]], "Si": [[7.533, 7.569, 3.912], [9.376, 4.289, 4.954], [1.489, 4.033, 0.498], [1.552, 7.386, 7.682], [5.044, 3.146, 8.135], [3.178, 0.941, 8.232], [2.239, 4.892, 4.444], [2.746, 7.654, 3.107], [3.622, 9.801, 2.506], [0.678, 1.068, 1.923], [8.359, 2.437, 2.989], [6.344, 6.735, 9.577], [4.846, 6.162, 4.611], [0.653, 2.163, 9.134], [5.029, 1.298, 6.082], [2.556, 9.531, 5.54], [4.75, 4.265, 0.858], [5.862, 0.831, 3.837], [4.458, 3.412, 3.746], [0.103, 1.403, 5.051], [8.374, 1.202, 0.329]]}}, "run_times": ["a learned potential's quench at 7 K/ps in LAMMPS, 4 melts to a run, 4 runs (400 to 402 atoms): 5,025 to 5,134 s each on 4 vCPUs (AMD EPYC).", "a learned potential's quench of 6 small cells in LAMMPS (80 atoms): 228 s on 4 vCPUs (AMD EPYC).", "r²SCAN relaxation, 6 runs (77 to 80 atoms): 15 to 81 s each on 16 vCPUs (AMD EPYC, Intel Xeon).", "r²SCAN single point, 6 runs (77 to 80 atoms): 7 to 23 s each on 16 vCPUs (AMD EPYC, Intel Xeon).", "HSE06 single point, 6 runs (77 to 80 atoms): 21 to 90 s each on 16 vCPUs (AMD EPYC, Intel Xeon)."]}